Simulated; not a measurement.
{"formula": "Bi3Sb2", "space_group": "Cm", "property": "plasma frequency and Fermi velocity", "method": {"name": "r²SCAN+rVV10", "program": "The DFT code and BoltzTraP2 26.3.1", "known_error": "In our tests on 28 metals, its plasma frequencies missed the measured ones by 13% in the median and were mostly too high, most of all in the magnets Fe and FeSn, at 1.7 and 2.6 times the measured."}, "notes": ["BoltzTraP2 interpolated the bands from 11434 irreducible k-points. The sums over the Fermi surface are at 300 K, without spin–orbit coupling. The plasma frequency is Drude's, unscreened. All electrons are taken to have one mean free path λ, which isn't calculated. Correlations that make electrons heavier are left out."], "caution": "Some of these results are doubtful; see the notes after them.", "values": {"plasma_frequency_eV": 0.81, "rms_fermi_velocity_1e5_m_per_s": 4.54, "resistivity_times_mean_free_path_1e-16_ohm_m2": 368, "lowest_plasma_frequency_eV": 0.72, "highest_plasma_frequency_eV": 0.92, "resistivity_times_mean_free_path_along_best_axis_1e-16_ohm_m2": 288, "resistivity_times_mean_free_path_along_worst_axis_1e-16_ohm_m2": 453}, "structure": {"cell": {"a": 7.698, "b": 22.258, "c": 4.692, "beta": 123.08}, "sites": [["Bi", "2a", 0, 0, 0], ["Bi", "2a", 0.4739, 0, 0.4061], ["Bi", "4b", 0.0038, 0.1992, -0.0019], ["Bi", "4b", 0.004, 0.3973, -0.0033], ["Sb", "4b", 0.4679, 0.3999, 0.3966], ["Sb", "4b", 0.4686, 0.2012, 0.396]], "relaxed_in": "r²SCAN+rVV10", "starting_structure": "a guess, made by putting other elements into another crystal's structure, and relaxing or resizing it with learned potentials"}, "ground_state": {"method": "r²SCAN+rVV10", "program": "dft", "energy_above_hull_meV_per_atom": 7, "magnetic_order": "none"}, "notes_on_the_results": {"notes": ["The plasma frequency is 0.92 eV at 11° from the normal to the ab plane, 0.77 at 11° from a and 0.72 along b, with a root mean square of 0.81. On their own k-mesh, these sums have 0.041 states per eV and atom at the Fermi level.", "The resistivity times λ is 288 × 10⁻¹⁶ Ω m² at 9° from the normal to the ab plane, 406 at 9° from a and 453 along b, with a harmonic mean of 368.", "In this method it has few carriers, whose number rests on a slight overlap of the bands, so these figures are only rough.", "The remaining notes are on the crystal's structure and ground state.", "The ground state's bands, in r²SCAN+rVV10, touch or overlap only slightly, and that functional can close a real gap."]}, "run_times": {"this_property": ["r²SCAN+rVV10 single point with band energies, 18 runs (10 atoms, 80 k-points): from 16 s (bands at 84 k-points) to 2.4 min (bands at 1,906 k-points) on 16 vCPUs (AMD EPYC), summing to 24 min.", "BoltzTraP2, band interpolation and Boltzmann transport, 4 runs (10 atoms): from 5 s (5 bands, 84 irreducible k-points) to 12 s (6 bands, 1,420 irreducible k-points) on 4 vCPUs (Intel Xeon), summing to 31 s.", "BoltzTraP2, band interpolation and Boltzmann transport, 2 runs (10 atoms, 7 bands): 69 s (3,962 irreducible k-points) and 7.3 min (11,434 irreducible k-points) on 32 vCPUs.", "Together these used 11 vCPU-hours."]}}